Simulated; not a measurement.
{"material": "I4/mmm TiGa₃(112) on F-43m SiC(110)", "family": "metals on semiconductors and insulators", "design": {"substrate": "SiC", "film": "TiGa3", "fit": 1}, "method": "One abrupt interface between two stoichiometric slabs in vacuum, at 0 K, with the film strained to the substrate. Indices are on the axes of each space group's standard setting. Each crystal was relaxed beforehand in r²SCAN+rVV10 in VASP. The learned potential PET-MAD ranked its faces and endings, and with D3 chose the arrangement, and but for magnetic metals and some other magnets set the film's thinning and inner displacements and each slab's far face, which DFT holds as they are. r²SCAN+rVV10 in our DFT code (PAW, 480 eV, dipole correction) relaxed up to 6 Å on each side of the interface, and the same atoms of each slab alone, for up to three pairs of endings. The values are those of the pair with the highest work of separation less the cost of its two cuts, which is the potential's less what the bare slabs gain in DFT. Band edges are those of the unstrained bulk crystals in HSE06, plus any spin–orbit shift from r²SCAN in VASP, lined up by the atoms' potentials in each slab's middle, and followed to the interface along any field there.", "check_against_measurements": {"summary": "The barriers were compared with published measurements on 249 pairs, whatever face was measured and with a pair's two barriers related by its measured gap, and were 0.45 eV off for electrons and 0.53 for holes (root mean square), with the largest misses on wide gaps. Their differences between two substrates under one metal beat predicting none, though for electrons only narrowly without the gaps of over 5 eV, but those between two metals on one substrate didn't: they were 0.44 eV off against 0.38, though 70% of those measured at 0.2 eV or more had the right sign. The works were compared with those of 62 pairs, mostly from liquid drops on ceramics or glass and then raised by 28% (the median by which the solid metals' calculated surface energies exceed their liquids' measured surface tensions), and were 0.76 J/m² too high on average, most of all on nitrides, SiC and diamond, and their differences were worse than predicting none (1.04 against 0.54 J/m²). The dipole is unchecked. Where two metals' barriers were calculated to differ by 0.65 eV or more, the measured difference was typically a third of that, so a ranking of metals is the calculation's, and may not hold in real contacts. The 25 electron barriers that were calculated at 0.6 eV or less, with 1.5 eV or more for holes, were 0.5 eV too low on average. About a fifth of the library was added after this comparison: most of its magnets, ordered alloys and semimetals, every crystal of over 24 atoms, and those with Pr, Nd or a noble gas. Eleven electron barriers with those metals, seven of them Cr's, were then 0.77 eV off, or 0.43 without Cr on BN, which was 2.2 eV too low. Three more were stopped unfinished.", "properties": {"electron barrier": {"bar": "missed, with an error in a change of substrate of 0.63 eV, against a bar of 0.40 and 1.31 for predicting no change", "least_change_taken_as_resolved": "0.65 eV"}, "hole barrier": {"bar": "missed, with an error in a change of substrate of 0.80 eV, against a bar of 0.40 and 1.71 for predicting no change", "least_change_taken_as_resolved": "0.8 eV"}}, "failed": {"a barrier's change between two metals on one substrate": "an error of 0.44 eV, against a bar of 0.40 and 0.38 for predicting no change", "work of separation": "an error in a change of 1.04 J/m², against a bar of 0.45 and 0.54 for predicting no change"}}, "known_limit": "Against measurements of liquid metals on crystals with a gap, this method's works of separation did worse than predicting no change. They are those of ideal, clean faces, and can be many times the measured ones, above all on diamond, SiC and nitrides. Our DFT code often warns that a k-mesh, which is shifted off Γ, lacks the crystal's symmetry. For 107 bulk crystals with that warning, the HSE06 gaps were within 0.1 eV of VASP's. Its effect on the slabs is untested.", "warnings": ["Nothing tests how far the two crystals would react in time, or whether this interface could be grown. Other faces, endings or oxygen contents can give very different values."], "caution": "Some of these results are doubtful; see the notes after them.", "substrate": {"formula": "SiC", "space_group": "F-43m", "lattice_lengths_A": [4.35, 4.35, 4.35], "face": "(110)", "cells_in_the_ending": 1, "outer_planes_before_relaxing": "SiC, SiC at 1.5 Å", "on_the_relaxed_bare_face": "each element's outermost atom lies at a depth of 0.0 Å for C and 0.2 Å for Si", "hse06_gap_eV": 2.22, "r2scan_rvv10_gap_without_spin_orbit_coupling_eV": 1.68, "spin_orbit_coupling_included": false, "bare_ionisation_energy_eV": 6.71, "bare_electron_affinity_eV": 4.49}, "film": {"formula": "TiGa3", "space_group": "I4/mmm", "lattice_lengths_A": [3.751, 3.751, 8.709], "face": "(112)", "cells_in_the_ending": 1, "outer_planes_before_relaxing": "TiGa₃, TiGa₃ at 2.3 Å", "on_the_relaxed_bare_face": "each element's outermost atom lies at a depth of 0.0 Å for Ga and 0.3 Å for Ti", "note": "The lattice lengths are the unstrained crystal's, and the bare levels the strained film's.", "bare_work_function_eV": 4.15}, "fit": "3 cells of TiGa₃(112) on 6 of SiC(110), with [1-10] along [1-1-2], in 80.3 Å² and 216 atoms; the film is strained by +0.4% and −1.5% in the plane and +0.5% along its normal", "values": {"electron_barrier_eV": 0.65, "hole_barrier_eV": 1.57, "work_of_separation_J_per_m2": 2.55, "shortest_distance_across_A": 2.07, "interface_dipole_eV": -0.99}, "standard_errors": {}, "definitions": {"electron_barrier_eV": "The substrate's conduction edge less the Fermi level.", "hole_barrier_eV": "The Fermi level less the substrate's valence edge.", "work_of_separation_J_per_m2": "The energy to part the interface into two relaxed slabs, with the film still strained.", "shortest_distance_across_A": "The shortest distance between an atom of the substrate and one of the film.", "interface_dipole_eV": "How far joining raises the film's levels against the substrate's, from where a common vacuum level puts them."}, "search": ["the learned potential PET-MAD, with D3's dispersion, relaxed 32 placings, and has a work of separation of 2.60 J/m² for this one", "SiC ends, before relaxing and in one cell of its face, in SiC, SiC at 1.5 Å", "TiGa₃ ends, before relaxing and in one cell of its face, in TiGa₃, TiGa₃ at 2.3 Å"], "other_endings": [], "bonding": "shortest distance across 2.07 Å (Ti–C, the film's atom first); contacts within 1.17 times their covalent radii and 0.7 Å of both atoms' shortest: Ti–C 2.5 per nm² at 2.07–2.21 Å, Ga–C 5.0 per nm² at 2.07–2.16 Å, Ga–Si 7.5 per nm² at 2.45–2.71 Å, Ti–Si 5.0 per nm² at 2.56–2.88 Å", "structure": {"cell_A": [[3.076, 4.35, 0.0], [-12.305, 8.701, 0.0], [0.0, 0.0, 44.8]], "symbols": "Si C Si C Si C Si C Si C Si C Si C Si C Si C Si C Si C Si C Si C Si C Si C Si C Si C Si C Si C Si C Si C Si C Si C Si C Si C Si C Si C Si C Si C Si C Si C Si C Si C Si C Si C Si C Si C Si C Si C Si C Si C Si C Si C Si C Si C Si C Si C Si C Si C Si C Si C Si C Si C Si C Si C Si C Si C Si C Si C Si C Si C Si C Si C Si C Si C Si C Si C Si C Si C Si C Si C Si C Ti Ga Ga Ga Ti Ga Ga Ga Ti Ga Ga Ga Ti Ga Ga Ga Ti Ga Ga Ga Ti Ga Ga Ga Ti Ga Ga Ga Ti Ga Ga Ga Ti Ga Ga Ga Ti Ga Ga Ga Ti Ga Ga Ga Ti Ga Ga Ga Ti Ga Ga Ga Ti Ga Ga Ga Ti Ga Ga Ga Ti Ga Ga Ga Ti Ga Ga Ga Ti Ga Ga Ga", "substrate_atoms": 144, "positions_from_the_learned_potential_A": [[-7.69, 10.65, 7.41], [-9.23, 9.83, 7.17], [-9.23, 8.7, 8.64], [-10.77, 7.64, 8.68], [-7.69, 10.87, 10.25], [-9.23, 9.79, 10.22], [-9.23, 8.7, 11.76], [-10.77, 7.62, 11.77], [-7.69, 10.88, 13.3], [-9.23, 9.79, 13.3], [-9.23, 8.7, 14.84], [-10.77, 7.61, 14.84], [-7.69, 10.88, 16.38], [-9.23, 9.79, 16.38], [-9.23, 8.7, 17.92], [-10.77, 7.61, 17.92], [-7.69, 10.87, 19.45], [-9.23, 9.79, 19.45], [-9.23, 8.69, 20.98], [-7.7, 11.95, 20.99], [-7.7, 10.86, 22.53], [-9.24, 9.78, 22.53], [-9.24, 8.63, 24.01], [-7.71, 11.95, 24.03], [-4.62, 6.3, 7.41], [-6.15, 5.48, 7.17], [-6.15, 4.35, 8.64], [-4.62, 7.64, 8.68], [-4.62, 6.52, 10.25], [-6.15, 5.43, 10.22], [-6.15, 4.35, 11.76], [-4.62, 7.62, 11.77], [-4.61, 6.53, 13.3], [-6.15, 5.44, 13.3], [-6.15, 4.35, 14.84], [-4.61, 7.61, 14.84], [-4.61, 6.53, 16.38], [-6.15, 5.44, 16.38], [-6.15, 4.35, 17.92], [-4.61, 7.61, 17.92], [-4.61, 6.53, 19.45], [-6.15, 5.45, 19.44], [-6.14, 4.37, 20.98], [-4.6, 7.64, 20.99], [-4.57, 6.55, 22.54], [-6.12, 5.52, 22.48], [-6.1, 4.39, 23.94], [-4.53, 7.7, 23.99], [-7.69, 6.3, 7.41], [-6.15, 9.83, 7.17], [-6.15, 8.7, 8.64], [-7.69, 7.64, 8.68], [-7.69, 6.52, 10.25], [-6.15, 9.79, 10.22], [-6.15, 8.7, 11.76], [-7.69, 7.62, 11.77], [-7.69, 6.53, 13.3], [-6.15, 9.79, 13.3], [-6.15, 8.7, 14.84], [-7.69, 7.61, 14.84], [-7.69, 6.53, 16.38], [-6.15, 9.79, 16.38], [-6.15, 8.7, 17.92], [-7.69, 7.61, 17.92], [-7.68, 6.53, 19.46], [-6.15, 9.8, 19.45], [-6.14, 8.71, 20.97], [-7.68, 7.63, 21.0], [-7.67, 6.56, 22.56], [-6.14, 9.83, 22.5], [-6.09, 8.67, 23.96], [-7.68, 7.64, 24.11], [-1.54, 6.3, 7.41], [-3.08, 5.48, 7.17], [-3.08, 4.35, 8.64], [-4.62, 3.29, 8.68], [-1.54, 6.52, 10.25], [-3.08, 5.43, 10.22], [-3.08, 4.35, 11.76], [-4.62, 3.27, 11.77], [-1.54, 6.53, 13.3], [-3.08, 5.44, 13.3], [-3.08, 4.35, 14.84], [-1.54, 7.61, 14.84], [-1.54, 6.53, 16.38], [-3.08, 5.44, 16.38], [-3.08, 4.35, 17.92], [-1.54, 7.61, 17.92], [-1.54, 6.53, 19.46], [-3.08, 5.44, 19.45], [-3.07, 4.34, 20.98], [-4.61, 3.26, 20.99], [-1.54, 6.52, 22.55], [-3.07, 5.45, 22.49], [-3.07, 4.34, 24.01], [-4.63, 3.29, 24.01], [-10.77, 10.65, 7.41], [-0.0, 1.13, 7.17], [-0.0, 0.0, 8.64], [1.54, 3.29, 8.68], [-10.77, 10.87, 10.25], [-0.0, 1.08, 10.22], [-0.0, 0.0, 11.76], [1.54, 3.27, 11.77], [-10.77, 10.88, 13.3], [0.0, 1.09, 13.3], [-12.3, 8.7, 14.84], [1.54, 3.26, 14.84], [-10.77, 10.88, 16.38], [0.0, 1.09, 16.38], [-9.23, 13.05, 17.92], [1.54, 3.26, 17.92], [-10.77, 10.87, 19.45], [-0.01, 1.08, 19.45], [-9.24, 13.03, 20.98], [1.52, 3.24, 20.99], [-10.79, 10.84, 22.53], [-0.03, 1.06, 22.52], [-9.28, 12.94, 23.99], [1.5, 3.19, 24.03], [-1.54, 1.95, 7.41], [-0.0, 5.48, 7.17], [-0.0, 4.35, 8.64], [-1.54, 3.29, 8.68], [-1.54, 2.17, 10.25], [-0.0, 5.43, 10.22], [-0.0, 4.35, 11.76], [-1.54, 3.27, 11.77], [-1.54, 2.18, 13.3], [0.0, 5.44, 13.3], [0.0, 4.35, 14.84], [-1.54, 3.26, 14.84], [-1.54, 2.18, 16.38], [0.0, 5.44, 16.38], [0.0, 4.35, 17.92], [-1.54, 3.26, 17.92], [-1.54, 2.17, 19.45], [-0.0, 5.43, 19.46], [-0.01, 4.33, 20.98], [-1.54, 3.25, 20.99], [-1.55, 2.15, 22.54], [-0.01, 5.44, 22.52], [-0.02, 4.27, 23.98], [-1.56, 3.26, 24.0], [-10.1, 7.49, 37.33], [-8.79, 9.83, 37.63], [2.45, 3.6, 37.49], [0.83, 1.32, 37.5], [-7.49, 8.92, 35.28], [-8.97, 6.7, 35.17], [-10.28, 9.27, 35.22], [-8.75, 11.43, 35.21], [-11.98, 8.83, 32.95], [-10.44, 11.0, 32.95], [-7.62, 10.65, 32.95], [-9.16, 8.46, 32.95], [-9.3, 10.24, 30.69], [-10.8, 8.03, 30.68], [-8.03, 7.65, 30.64], [-6.5, 9.84, 30.7], [-9.65, 7.25, 28.28], [-8.14, 9.42, 28.49], [-9.36, 12.0, 28.35], [-10.98, 9.88, 28.51], [1.31, 3.09, 26.11], [-8.51, 6.14, 25.94], [-9.77, 9.36, 26.31], [-8.04, 11.21, 25.93], [-6.0, 4.59, 37.33], [-4.69, 6.93, 37.63], [-5.76, 9.4, 37.49], [-7.37, 7.12, 37.5], [-3.39, 6.01, 35.28], [-4.87, 3.8, 35.17], [-6.18, 6.37, 35.22], [-4.65, 8.53, 35.21], [-7.88, 5.93, 32.95], [-6.34, 8.1, 32.95], [-3.52, 7.75, 32.95], [-5.06, 5.56, 32.95], [-5.24, 7.29, 30.67], [-6.75, 5.09, 30.68], [-3.93, 4.74, 30.71], [-2.41, 6.93, 30.69], [-5.66, 4.19, 28.38], [-4.11, 6.36, 28.49], [-5.44, 8.97, 28.44], [-6.93, 6.73, 28.35], [-7.29, 8.46, 26.2], [-4.34, 3.47, 26.08], [-5.85, 5.76, 26.08], [-4.54, 7.92, 26.16], [-1.9, 1.69, 37.33], [-0.58, 4.03, 37.63], [-1.66, 6.5, 37.49], [-3.27, 4.22, 37.5], [0.71, 3.11, 35.28], [-0.77, 0.9, 35.17], [-2.08, 3.47, 35.22], [-0.55, 5.63, 35.21], [-3.78, 3.03, 32.95], [-2.24, 5.2, 32.95], [0.58, 4.85, 32.95], [-0.96, 2.66, 32.95], [-1.11, 4.39, 30.7], [-2.63, 2.21, 30.7], [0.18, 1.89, 30.72], [1.73, 4.05, 30.66], [-1.47, 1.47, 28.4], [0.05, 3.67, 28.43], [-1.25, 6.14, 28.48], [-2.77, 3.94, 28.44], [-2.95, 5.78, 26.24], [-0.11, 0.82, 26.24], [-1.61, 3.08, 26.05], [-0.19, 5.35, 26.25]], "relaxed_positions_A": [[-7.69, 10.65, 7.41], [-9.23, 9.83, 7.17], [-9.23, 8.7, 8.64], [-10.77, 7.64, 8.68], [-7.69, 10.87, 10.25], [-9.23, 9.79, 10.22], [-9.23, 8.7, 11.76], [-10.77, 7.62, 11.77], [-7.69, 10.88, 13.3], [-9.23, 9.79, 13.3], [-9.23, 8.7, 14.84], [-10.77, 7.61, 14.84], [-7.69, 10.88, 16.38], [-9.23, 9.79, 16.38], [-9.23, 8.7, 17.92], [-10.77, 7.61, 17.92], [-7.69, 10.87, 19.46], [-9.23, 9.79, 19.46], [-9.24, 8.69, 21.0], [-7.7, 11.95, 21.0], [-7.71, 10.85, 22.54], [-9.25, 9.77, 22.55], [-9.26, 8.62, 24.04], [-7.73, 11.93, 24.05], [-4.62, 6.3, 7.41], [-6.15, 5.48, 7.17], [-6.15, 4.35, 8.64], [-4.62, 7.64, 8.68], [-4.62, 6.52, 10.25], [-6.15, 5.43, 10.22], [-6.15, 4.35, 11.76], [-4.62, 7.62, 11.77], [-4.61, 6.53, 13.3], [-6.15, 5.44, 13.3], [-6.15, 4.35, 14.84], [-4.61, 7.61, 14.84], [-4.61, 6.53, 16.38], [-6.15, 5.44, 16.38], [-6.15, 4.35, 17.92], [-4.61, 7.61, 17.92], [-4.6, 6.54, 19.46], [-6.14, 5.46, 19.45], [-6.13, 4.38, 20.99], [-4.59, 7.65, 20.99], [-4.56, 6.57, 22.54], [-6.12, 5.53, 22.5], [-6.09, 4.42, 23.98], [-4.51, 7.72, 24.02], [-7.69, 6.3, 7.41], [-6.15, 9.83, 7.17], [-6.15, 8.7, 8.64], [-7.69, 7.64, 8.68], [-7.69, 6.52, 10.25], [-6.15, 9.79, 10.22], [-6.15, 8.7, 11.76], [-7.69, 7.62, 11.77], [-7.69, 6.53, 13.3], [-6.15, 9.79, 13.3], [-6.15, 8.7, 14.84], [-7.69, 7.61, 14.84], [-7.69, 6.53, 16.38], [-6.15, 9.79, 16.38], [-6.15, 8.7, 17.92], [-7.69, 7.61, 17.92], [-7.68, 6.54, 19.46], [-6.15, 9.8, 19.45], [-6.14, 8.72, 20.98], [-7.68, 7.64, 21.0], [-7.66, 6.58, 22.56], [-6.13, 9.84, 22.51], [-6.08, 8.69, 23.97], [-7.66, 7.67, 24.1], [-1.54, 6.3, 7.41], [-3.08, 5.48, 7.17], [-3.08, 4.35, 8.64], [-4.62, 3.29, 8.68], [-1.54, 6.52, 10.25], [-3.08, 5.43, 10.22], [-3.08, 4.35, 11.76], [-4.62, 3.27, 11.77], [-1.54, 6.53, 13.3], [-3.08, 5.44, 13.3], [-3.08, 4.35, 14.84], [-1.54, 7.61, 14.84], [-1.54, 6.53, 16.38], [-3.08, 5.44, 16.38], [-3.08, 4.35, 17.92], [-1.54, 7.61, 17.92], [-1.54, 6.53, 19.46], [-3.07, 5.44, 19.45], [-3.07, 4.35, 20.99], [-4.61, 3.27, 21.0], [-1.55, 6.53, 22.56], [-3.07, 5.46, 22.49], [-3.07, 4.37, 24.03], [-4.63, 3.31, 24.01], [-10.77, 10.65, 7.41], [-0.0, 1.13, 7.17], [-0.0, 0.0, 8.64], [1.54, 3.29, 8.68], [-10.77, 10.87, 10.25], [-0.0, 1.08, 10.22], [-0.0, 0.0, 11.76], [1.54, 3.27, 11.77], [-10.77, 10.88, 13.3], [0.0, 1.09, 13.3], [-12.3, 8.7, 14.84], [1.54, 3.26, 14.84], [-10.77, 10.88, 16.38], [0.0, 1.09, 16.38], [-9.23, 13.05, 17.92], [1.54, 3.26, 17.92], [-10.77, 10.87, 19.45], [-0.01, 1.08, 19.46], [-9.25, 13.03, 20.99], [1.52, 3.24, 21.0], [-10.8, 10.83, 22.54], [-0.03, 1.06, 22.54], [-9.28, 12.94, 24.0], [1.49, 3.22, 24.02], [-1.54, 1.95, 7.41], [-0.0, 5.48, 7.17], [-0.0, 4.35, 8.64], [-1.54, 3.29, 8.68], [-1.54, 2.17, 10.25], [-0.0, 5.43, 10.22], [-0.0, 4.35, 11.76], [-1.54, 3.27, 11.77], [-1.54, 2.18, 13.3], [0.0, 5.44, 13.3], [0.0, 4.35, 14.84], [-1.54, 3.26, 14.84], [-1.54, 2.18, 16.38], [0.0, 5.44, 16.38], [0.0, 4.35, 17.92], [-1.54, 3.26, 17.92], [-1.54, 2.17, 19.46], [-0.0, 5.43, 19.46], [-0.01, 4.34, 21.0], [-1.54, 3.25, 21.0], [-1.56, 2.15, 22.55], [-0.01, 5.44, 22.53], [-0.04, 4.29, 24.0], [-1.56, 3.27, 24.02], [-10.07, 7.45, 37.36], [-8.75, 9.78, 37.66], [2.48, 3.56, 37.52], [0.86, 1.28, 37.53], [-7.46, 8.87, 35.32], [-8.94, 6.66, 35.2], [-10.25, 9.23, 35.25], [-8.72, 11.39, 35.24], [-11.95, 8.79, 32.98], [-10.41, 10.96, 32.98], [-7.59, 10.61, 32.98], [-9.13, 8.42, 32.98], [-9.28, 10.2, 30.7], [-10.78, 7.99, 30.7], [-8.01, 7.63, 30.69], [-6.47, 9.81, 30.72], [-9.65, 7.23, 28.31], [-8.13, 9.39, 28.49], [-9.36, 11.99, 28.37], [-10.98, 9.86, 28.55], [1.28, 3.03, 26.07], [-8.59, 6.04, 26.0], [-9.77, 9.32, 26.35], [-8.04, 11.19, 25.97], [-5.97, 4.55, 37.36], [-4.65, 6.88, 37.66], [-5.72, 9.36, 37.52], [-7.34, 7.08, 37.53], [-3.36, 5.97, 35.32], [-4.84, 3.76, 35.2], [-6.15, 6.33, 35.25], [-4.62, 8.49, 35.24], [-7.85, 5.89, 32.98], [-6.31, 8.06, 32.98], [-3.49, 7.7, 32.98], [-5.03, 5.52, 32.98], [-5.21, 7.26, 30.68], [-6.71, 5.06, 30.72], [-3.91, 4.7, 30.74], [-2.39, 6.89, 30.72], [-5.66, 4.16, 28.4], [-4.12, 6.35, 28.49], [-5.43, 8.98, 28.45], [-6.92, 6.7, 28.42], [-7.34, 8.37, 26.17], [-4.38, 3.43, 26.09], [-5.94, 5.69, 26.15], [-4.56, 7.83, 26.17], [-1.86, 1.65, 37.36], [-0.55, 3.98, 37.66], [-1.62, 6.46, 37.52], [-3.24, 4.18, 37.53], [0.74, 3.07, 35.32], [-0.73, 0.86, 35.2], [-2.05, 3.43, 35.25], [-0.52, 5.59, 35.24], [-3.75, 2.99, 32.98], [-2.21, 5.16, 32.98], [0.61, 4.8, 32.98], [-0.93, 2.62, 32.98], [-1.09, 4.36, 30.72], [-2.6, 2.17, 30.73], [0.2, 1.86, 30.74], [1.75, 4.02, 30.69], [-1.48, 1.44, 28.42], [0.02, 3.65, 28.41], [-1.24, 6.11, 28.5], [-2.79, 3.92, 28.45], [-2.96, 5.74, 26.25], [-0.15, 0.79, 26.27], [-1.63, 3.02, 26.07], [-0.18, 5.32, 26.26]], "largest_force_eV_per_A": 0.03}, "notes_on_the_results": {"warnings": ["Alone, the slab of SiC has states deep in its gap, as a face that isn't fully reconstructed does. Its bare levels, the dipole and the work may therefore be far from a real surface's, and so may the line-up where the crystals hardly bond."]}, "run_times": ["structure search with the learned potential PET-MAD and D3 (216 atoms): 751 s on 16 vCPUs (AMD EPYC).", "r²SCAN+rVV10 potentials and edges of a bulk crystal in our DFT code (2 atoms): 6 s on 16 vCPUs (Intel Xeon).", "HSE06 band edges of a bulk crystal in our DFT code (2 atoms): 8 s on 16 vCPUs (Intel Xeon).", "r²SCAN+rVV10 relaxation of a slab in our DFT code, 3 runs (72 to 216 atoms): 86 to 673 s each on 16 vCPUs (AMD EPYC).", "r²SCAN+rVV10 single point of a slab in our DFT code, 3 runs (72 to 216 atoms): 49 to 250 s each on 16 vCPUs (AMD EPYC)."]}